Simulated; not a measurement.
{"formula": "Gd2(SO4)3", "space_group": "R-3c", "property": "Bader charges", "method": {"name": "r²SCAN, with Bader's analysis of the density", "program": "our DFT code", "known_error": "In our tests on over 100 crystals, our DFT code's and VASP's mean charges of an element differed by 0.01 e in the median, and by about 0.3 e at most, in perchlorates, where our DFT code's match a calculation with all the electrons."}, "notes": ["A Bader charge is not an oxidation state: in a salt it's usually smaller, and in an alloy it also counts how the atoms share the space.", "Our own script averages the atoms' charges, and gives any maximum of the density on a bond between two like atoms of a non-metal or metalloid to those atoms.", "The remaining notes are on the crystal's structure and ground state.", "The gap in r²SCAN is typically 20 to 30% too narrow, by our tests.", "r²SCAN can choose the wrong magnetic order, or give one to a crystal that really has none."], "caution": "The crystal's structure or ground state is in some doubt; see the notes after the results.", "values": {"mean_charges_e": {"Gd": 2.36, "S": 4.16, "O": -1.43}, "mean_basin_volumes_Å3": {"Gd": 15.1, "S": 3.4, "O": 17.8}}, "structure": {"cell": {"a": 9.343, "c": 23.934}, "sites": [["Gd", "12c", 0, 0, 0.1425], ["S", "18e", 0.2835, 0, 0.25], ["O", "36f", 0.0257, 0.2062, 0.2003], ["O", "36f", 0.032, 0.2187, 0.9086]], "relaxed_in": "r²SCAN", "starting_structure": "a guess, made by putting other elements into another crystal's structure, and relaxing or resizing it with learned potentials"}, "ground_state": {"method": "r²SCAN", "program": "our DFT code", "energy_above_hull_meV_per_atom": 12, "magnetic_order": "ferromagnetic", "kind_of_order_is_decided_in_this_method": false}, "notes_on_the_results": {"notes": ["The basins leave out 16% of the cell, where the density is under 0.001 electrons per bohr³.", "The remaining notes are on the crystal's structure and ground state.", "The crystal lies 12 meV per atom above another structure of this formula, one built by analogy with a form of Sm₂S₃O₁₂, in space group C2/c.", "The magnetic order is undecided, since the lowest states are too close to rank with confidence."]}, "run_times": {"this_property": ["Our DFT code, r²SCAN single point with Bader charges (34 atoms, 4×4×4 k-mesh, spin-polarised): 73 s on 16 vCPUs (Intel Xeon)."]}}